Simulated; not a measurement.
{"property": "segregation of a dopant, solute or vacancy to a planar fault", "host": "ZnO", "host_structure": "wurtzite", "fault": "I1 stacking fault on (0 0 0 1)", "guest": "Hg on a site of Zn, neutral", "series": ["Guests on sites of Zn at the I1 stacking fault on (0 0 0 1) in wurtzite ZnO"], "definition": "A segregation energy is that of the cell with the guest at a site, less that with it at the reference, 11.4 Å from the fault's middle. A negative one means that the fault binds the guest. The record is for this charge alone, which needn't be the stable one.", "method": "r²SCAN, with plane waves and PAW, in a fixed periodic cell of 216 sites, in which the faults lie 23 Å apart and the guest 11.2 Å from its images. The learned potential PET-MAD, which knows no charge, relaxed 24 starts, with the guest or its neighbours pushed off each site. r²SCAN relaxed every atom, from each ideal site, shaken and without symmetry. The plane waves faded out smoothly about a cutoff of 540 eV, with Gaussian smearing of 0.01 eV, and energies are taken to zero width. The k-mesh was 2×2×1, shifted off Γ. The DFT code's search for lower electronic states ran on each final structure, and included magnetic ones. HSE06 and PBEsol repeated the main sites as single points on r²SCAN's structures, at 510 and 510 eV. The structures were scaled by 0.999 for PBEsol, which brings the pure host to that functional's own volume. There is no spin–orbit coupling, and no vibration or temperature. Neighbours are listed out to 2.40 Å, or to 1.22 times the nearest one's distance if that is more.", "known_errors": "No segregation energy has been checked against a measurement. Wider or longer cells moved ten guests' energies by 0.003 eV (3%) on average, and at most by 0.019. A search with about three times the starts, and harder shakes, changed one of 32 cases drawn at random by over 0.01 eV: an interstitial H, by 0.08. None of those guests had a lone pair.", "segregation_energy_on_the_site_nearest_the_fault's_middle_eV": {"r2SCAN": -0.037, "HSE06": -0.043, "PBEsol": -0.031}, "agreement": "The methods agree on the sign. They span 0.012, or 32% of their mean size.", "sites": [{"height_ang": -0.99, "segregation_energy_eV": {"r2SCAN": -0.037, "HSE06": -0.043, "PBEsol": -0.031}, "r2SCAN": {"without_the_guest": {"stacking": "cubic", "neighbours_ang": "3 O at 1.971, 1 O at 1.983", "bader_charge_e": 1.29}, "neighbours_ang": "3 O at 2.227, 1 O at 2.242", "move_off_the_site_ang": 0.03, "bader_charge_e": 0.92, "gap_on_a_mesh_that_misses_the_band_edges_eV": 1.75}}, {"height_ang": 1.62, "segregation_energy_eV": {"r2SCAN": -0.03, "HSE06": -0.037, "PBEsol": -0.024}, "r2SCAN": {"without_the_guest": {"stacking": "hexagonal", "neighbours_ang": "3 O at 1.971, 1 O at 1.978", "bader_charge_e": 1.28}, "neighbours_ang": "3 O at 2.218, 1 O at 2.260", "move_off_the_site_ang": 0.04, "bader_charge_e": 0.92, "gap_on_a_mesh_that_misses_the_band_edges_eV": 1.76}}, {"height_ang": -3.6, "segregation_energy_eV": {"r2SCAN": 0.004}, "r2SCAN": {"without_the_guest": {"stacking": "hexagonal", "neighbours_ang": "3 O at 1.971, 1 O at 1.978", "bader_charge_e": 1.29}, "neighbours_ang": "3 O at 2.226, 1 O at 2.233", "move_off_the_site_ang": 0.02, "bader_charge_e": 0.92, "gap_on_a_mesh_that_misses_the_band_edges_eV": 1.77}}, {"height_ang": 4.23, "segregation_energy_eV": {"r2SCAN": 0.0}, "r2SCAN": {"without_the_guest": {"stacking": "hexagonal", "neighbours_ang": "3 O at 1.971, 1 O at 1.978", "bader_charge_e": 1.29}, "neighbours_ang": "3 O at 2.226, 1 O at 2.236", "move_off_the_site_ang": 0.02, "bader_charge_e": 0.92, "gap_on_a_mesh_that_misses_the_band_edges_eV": 1.77}}, {"height_ang": 9.44, "segregation_energy_eV": {"r2SCAN": 0.0}, "r2SCAN": {"without_the_guest": {"stacking": "hexagonal", "neighbours_ang": "3 O at 1.971, 1 O at 1.978", "bader_charge_e": 1.29}, "neighbours_ang": "3 O at 2.226, 1 O at 2.237", "move_off_the_site_ang": 0.02, "bader_charge_e": 0.92, "gap_on_a_mesh_that_misses_the_band_edges_eV": 1.8}}, {"height_ang": -11.42, "role": "the reference", "stands_at_eV": 0.0, "r2SCAN": {"without_the_guest": {"stacking": "hexagonal", "neighbours_ang": "3 O at 1.971, 1 O at 1.978", "bader_charge_e": 1.29}, "neighbours_ang": "3 O at 2.226, 1 O at 2.237", "move_off_the_site_ang": 0.02, "bader_charge_e": 0.92, "gap_on_a_mesh_that_misses_the_band_edges_eV": 1.8}}], "change_in_the_fault's_energy_for_each_percent_of_those_sites_mJ_per_m2": {"about": "It's an estimate for dilute guests spread at random, with no segregation. One part sums the energies on the 4 atomic planes of Zn nearest the fault, and is uncertain by about 0.4, from the reference alone. The other is from the clean fault's energies in the DFT code under biaxial strains of ±2%, as each per cent changes the lattice by +0.133%, taken as alike along all axes.", "r2SCAN": -0.2, "its_parts": {"from_the_sites": -1.1, "from_the_lattice": 0.9}}, "relaxation_volume_at_the_reference_from_the_cell's_pressure_r2SCAN_ang3": 9.4, "clean_fault_r2SCAN": {"energy_mJ_per_m2": 34.0, "expansion_along_the_normal_ang": 0.012, "volume_for_each_site_ang3": 11.82}, "perfect_crystal_r2SCAN": {"space_group": "P6_3mc (186)", "unstrained_cell_to_which_the_indices_refer": {"a_ang": 3.236, "b_ang": 3.236, "c_ang": 5.212, "alpha": 90.0, "beta": 90.0, "gamma": 120.0}, "bulk_modulus_at_fixed_shape_and_sites_GPa": 150, "unstrained_gap_eV": 1.26}, "structures_r2SCAN": {"about": "The atoms are those nearest the guest, in Å from it, with z along the fault's normal.", "cell_ang": [[9.707, -5.604, 0.0], [0.0, 11.208, 0.0], [-1.618, 0.934, 23.465]], "at_a_height_of_-0.99_ang": ["Hg 0.000 0.000 0.000", "O 1.817 -1.050 -0.745", "O -1.818 -1.050 -0.745", "O -0.001 2.098 -0.745", "O -0.001 -0.001 2.242", "O -0.001 -0.001 -3.254", "Zn 1.661 0.958 2.641", "Zn -1.663 0.958 2.640", "Zn -0.001 -1.920 2.640", "Zn 1.653 2.849 -0.028", "Zn 3.295 0.006 -0.028", "Zn -1.655 2.849 -0.029", "Zn -1.642 -2.858 -0.028", "Zn 1.641 -2.858 -0.028", "Zn -3.296 0.006 -0.029", "Zn 1.643 -0.950 -2.698", "Zn -0.001 1.898 -2.698", "Zn -1.645 -0.950 -2.698"], "at_the_reference": ["Hg 0.000 0.000 0.000", "O -1.818 -1.048 -0.740", "O 1.819 -1.048 -0.740", "O 0.000 2.101 -0.740", "O 0.000 0.002 2.237", "O 0.000 0.001 -3.247", "Zn -1.661 -0.957 2.645", "Zn 1.661 -0.957 2.645", "Zn 0.000 1.919 2.644", "Zn -1.645 -2.852 -0.018", "Zn 1.644 -0.948 -2.692", "Zn 1.645 -2.852 -0.018", "Zn 3.294 0.004 -0.018", "Zn -1.644 -0.948 -2.692", "Zn -3.293 0.004 -0.018", "Zn 0.000 1.900 -2.692", "Zn -1.648 2.852 -0.018", "Zn 1.649 2.852 -0.018"]}, "run_times": ["r²SCAN relaxation of the perfect crystal, in the DFT code (4 atoms): 13 s on 8 vCPUs (AMD EPYC).", "r²SCAN relaxation of a fault, with single points of it and of the perfect crystal, in the DFT code (18 atoms): 54 s on 16 vCPUs (AMD EPYC).", "a search of a guest's sites and forms on the learned potential PET-MAD (216 atoms): 116 s on 16 vCPUs (AMD EPYC).", "r²SCAN runs of the wide cell without a guest, in the DFT code, 2 runs (216 atoms): 38 to 176 s each on 16 vCPUs (AMD EPYC, Intel Xeon).", "r²SCAN relaxation and single point of a guest at one site, in the DFT code, 6 runs (216 atoms): 392 to 1,096 s each on 16 vCPUs (AMD EPYC, Intel Xeon).", "HSE06 single points on r²SCAN's structures, in the DFT code (216 atoms): 71 s on one H100.", "PBEsol search for the perfect crystal's volume, in the DFT code (4 atoms): 4 s on 8 vCPUs (AMD EPYC).", "PBEsol single points on r²SCAN's structures, in the DFT code, 3 runs (216 atoms): 252 to 453 s each on 16 vCPUs (AMD EPYC 9755, Intel Xeon 6975P-C)."]}